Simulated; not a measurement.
{"subject": "Diffusion of F as an interstitial along the Σ11 (113)[1-10] symmetric tilt boundary of CoSi2 (fluorite)", "series": ["Interstitials diffusing along the Σ11 (113)[1-10] symmetric tilt boundary of CoSi2 (fluorite), in which the moving element changes", "Diffusion of F as an interstitial along grain boundaries of CoSi2 (fluorite), in which the boundary changes"], "method": "Plane-wave PAW r²SCAN, at a cutoff of 570 eV, with no spin–orbit coupling, zero-point energy, tunnelling or entropy. The periodic cell has 180 sites and one defect, 8.4 Å from its images. Its size is fixed, as are the atoms at its second boundary, 12.1 Å away. The perfect crystal's cell has 96 sites, and meshes that are about as dense. The perfect crystal's lowest form was also relaxed in r²SCAN in a cell of 324 sites. That changes its lowest energy by -0.10 eV in r²SCAN, and the segregation energies count from there. PBEsol and RPBE take r²SCAN's change. The perfect crystal's barriers are still the smaller cell's. A learned potential proposed the defect's forms and the hops between them, some of several atoms at once, within about 4.5 Å of the boundary. An optimiser of ours then relaxed on r²SCAN's forces the forms that might be lowest, and the forms and saddles of the lowest routes, aiming at 0.03 eV/Å, on 4 k-points and with a Gaussian smearing of 0.25 eV. Those runs had no spin. For some lesser hop it found only a path that stays under the route's top, and no saddle. Hops in which atoms pass from site to site in a ring round the cell, or that take an antisite about half its width from the rest of the defect, were left out. Each relaxed hop was traced from end to end, in steps that move no atom by more than about 1 Å, so a short one may have no points but its ends and its top. No frequencies were calculated. Each energy is a single point on 25 k-points, with a search for lower electronic states, extrapolated from a smearing of 0.15 eV. There the program solves a few k-points and interpolates to the rest, and the search's trials take a coarser mesh. The other methods are such single points on r²SCAN's deciding structures, on 25 k-points, scaled to their own volume of CoSi2: PBEsol (510 eV, lengths × 0.9993) and RPBE (510 eV, lengths × 1.0144). Lengths, charges and moments are r²SCAN's. A route is a chain of hops that carries F on without end, at least partly along the named direction, and its migration barrier is its highest point over that defect's lowest form. Each migration barrier counts from the lowest state in its own cell, so where the boundary binds the mover it can have a higher one than the crystal and still carry more.", "known_errors": "In random cases without a gap, a second search, twice as hard and on another potential, changed the easiest direction's value by 0.03 eV on average (2% of the mean value), and by over 0.1 eV in 4 of 32, and the other direction's by 0.02 eV on average (1% of the mean value), and by over 0.1 eV in 3 of 32. In tests, mostly of metals' grain boundaries, a new search in a cell of about twice the area changed the easiest direction's value by 0.15 eV on average (8% of the mean value), and by over 0.1 eV in 7 of 12, and the other direction's by 0.13 eV on average (6% of the mean value), and by over 0.1 eV in 3 of 11. One ordered boundary or interface at 0 K isn't a real one, which is more disordered and has many routes. ", "lab_check": "Too few measurements could be compared to pass or fail our migration barriers in conducting compounds. The mean error of r²SCAN was 1.56 eV for 3 loosely measured activation energies of guests in films of TiN (205% of their size, with all of ours too high). Such measurements disagree widely, and a film may have open gaps between its grains.", "clean_boundary": {"method": "r²SCAN", "crystal": "fluorite", "sigma": 11, "disorientation_deg": 50.48, "energy_J_m2": 1.024, "excess_volume_A": 0.06, "roomiest_hole_radius_A": 2.29, "roomiest_hole_radius_in_the_bulk_A": 2.3, "repeat_in_coincidence_cells": 2, "found_by": "A search of 2,272 trials on interatomic potentials, ranked by the learned PET-MAD, varied the grains' slide, the boundary's number of atoms and its repeat, at the crystal's composition. r²SCAN relaxed the lowest candidates, and this is the lowest of those that ended soundly, or the simplest that ties with it."}, "doubts": ["Some of these results are doubtful; see the notes after them."], "in_the_perfect_crystal": [{"defect": "F as an interstitial", "searched": {"PET-MAD": {"starts": 27, "forms": 3, "paths": 67}, "r²SCAN": {"forms": 2, "paths": 3, "further_tops_looked_at": 2}}, "forms": [{"form": "A", "F": {"neighbours_A": {"Si": [1.85, 1.86]}, "next_atom_beyond_those_A": 2.7, "Voronoi_volume_A3": 13.8, "Bader_charge_e": -0.99}, "atoms_between_sites": ["Co", "F"], "host_atoms_well_off_their_sites": 1, "over_the_lowest_form_eV": {"r²SCAN": 0.0}}, {"form": "B", "F": {"neighbours_A": {"Si": [1.79, 1.79], "Co": [1.9]}, "next_atom_beyond_those_A": 2.47, "Voronoi_volume_A3": 11.8, "Bader_charge_e": -0.97}, "over_the_lowest_form_eV": {"r²SCAN": 1.11}}], "main_hops": [{"hop": 1, "between_forms": ["B", "B"], "atoms_that_move_A": [["Si", 0.86], ["Si", 0.86]], "Si_at_the_top": {"neighbours_A": {"F": [1.77], "Co": [2.14, 2.14, 2.35], "Si": [2.38, 2.48, 2.48]}, "next_atom_beyond_those_A": 3.07, "Voronoi_volume_A3": 11.4, "Bader_charge_e": 0.92}, "top_over_its_two_ends_eV": {"r²SCAN": [0.15, 0.15]}, "top_over_the_lowest_form_eV": {"r²SCAN": 1.26}}, {"hop": 2, "between_forms": ["B", "B"], "atoms_that_move_A": [["F", 1.57]], "F_at_the_top": {"neighbours_A": {"Si": [1.69], "Co": [1.91]}, "next_atom_beyond_those_A": 2.25, "Voronoi_volume_A3": 11.1, "Bader_charge_e": -0.92}, "top_over_its_two_ends_eV": {"r²SCAN": [0.46, 0.46]}, "top_over_the_lowest_form_eV": {"r²SCAN": 1.57}}], "lowest_route_in_any_direction": {"hops_in_a_repeat": 5, "repeat_A": 3.76, "highest_hop": 2, "migration_barrier_eV": {"r²SCAN": 1.57, "PBEsol": 1.47, "RPBE": 1.36}}}], "at_the_boundary": [{"defect": "F as an interstitial", "searched": {"PET-MAD": {"starts": 200, "forms": 80, "paths": 522}, "r²SCAN": {"forms": 10, "paths": 8, "further_tops_looked_at": 13}}, "forms": [{"form": "A", "F": {"height_A": 0.02, "neighbours_A": {"Si": [1.82, 1.9]}, "next_atom_beyond_those_A": 2.68, "Voronoi_volume_A3": 12.3}, "atoms_between_sites": ["Co", "F"], "host_atoms_well_off_their_sites": 1, "over_the_lowest_form_eV": {"r²SCAN": 0.0}}, {"form": "B", "F": {"height_A": 0.03, "neighbours_A": {"Si": [1.74]}, "next_atom_beyond_those_A": 2.32, "Voronoi_volume_A3": 12.9}, "over_the_lowest_form_eV": {"r²SCAN": 0.19}}, {"form": "C", "F": {"height_A": 0.03, "neighbours_A": {"Si": [1.74]}, "next_atom_beyond_those_A": 2.31, "Voronoi_volume_A3": 12.9}, "over_the_lowest_form_eV": {"r²SCAN": 0.2}}, {"form": "D", "F": {"height_A": 0.38, "neighbours_A": {"Si": [1.79], "Co": [1.94]}, "next_atom_beyond_those_A": 2.48, "Voronoi_volume_A3": 11.0, "moment_muB": 0.03}, "over_the_lowest_form_eV": {"r²SCAN": 1.64}}, {"form": "E", "F": {"height_A": 0.38, "neighbours_A": {"Si": [1.78], "Co": [1.94]}, "next_atom_beyond_those_A": 2.5, "Voronoi_volume_A3": 11.0, "moment_muB": 0.03}, "over_the_lowest_form_eV": {"r²SCAN": 1.66}}, {"form": "F", "F": {"height_A": 1.54, "neighbours_A": {"Si": [1.77, 1.87], "Co": [2.04]}, "next_atom_beyond_those_A": 2.77, "Voronoi_volume_A3": 12.4}, "atoms_between_sites": ["F", "Si"], "host_atoms_well_off_their_sites": 1, "over_the_lowest_form_eV": {"r²SCAN": 2.22}}, {"form": "G", "F": {"height_A": 3.43, "neighbours_A": {"Si": [1.81, 1.92], "Co": [1.96]}, "next_atom_beyond_those_A": 2.32, "Voronoi_volume_A3": 11.8}, "over_the_lowest_form_eV": {"r²SCAN": 2.4}}, {"form": "H", "F": {"height_A": 3.54, "neighbours_A": {"Si": [1.78, 1.83], "Co": [1.91]}, "next_atom_beyond_those_A": 2.48, "Voronoi_volume_A3": 11.7}, "over_the_lowest_form_eV": {"r²SCAN": 2.64}}, {"form": "I", "F": {"height_A": 2.51, "neighbours_A": {"Si": [1.71]}, "next_atom_beyond_those_A": 2.25, "Voronoi_volume_A3": 10.1}, "over_the_lowest_form_eV": {"r²SCAN": 2.75}}, {"form": "J", "F": {"height_A": 4.07, "neighbours_A": {"Si": [1.81], "Co": [2.06]}, "next_atom_beyond_those_A": 2.31, "Voronoi_volume_A3": 10.2}, "over_the_lowest_form_eV": {"r²SCAN": 3.05}}], "main_hops": [{"hop": 1, "between_forms": ["D", "E"], "atoms_that_move_A": [["F", 0.61]], "F_at_the_top": {"height_A": 0.44, "neighbours_A": {"Co": [1.95], "Si": [2.08, 2.09]}, "next_atom_beyond_those_A": 2.52, "Voronoi_volume_A3": 10.9, "moment_muB": 0.03}, "top_over_its_two_ends_eV": {"r²SCAN": [0.09, 0.07]}, "top_over_the_lowest_form_eV": {"r²SCAN": 1.73}}, {"hop": 2, "between_forms": ["B", "E"], "atoms_that_move_A": [["F", 3.31]], "F_at_the_top": {"height_A": 0.34, "neighbours_A": {"Si": [1.68]}, "next_atom_beyond_those_A": 2.06, "Voronoi_volume_A3": 12.4, "moment_muB": 0.02}, "top_over_its_two_ends_eV": {"r²SCAN": [1.83, 0.35]}, "top_over_the_lowest_form_eV": {"r²SCAN": 2.01}}, {"hop": 3, "between_forms": ["C", "D"], "atoms_that_move_A": [["F", 3.27]], "F_at_the_top": {"height_A": 0.33, "neighbours_A": {"Si": [1.69]}, "next_atom_beyond_those_A": 2.07, "Voronoi_volume_A3": 12.1, "moment_muB": 0.01}, "top_over_its_two_ends_eV": {"r²SCAN": [1.91, 0.46]}, "top_over_the_lowest_form_eV": {"r²SCAN": 2.1}}, {"hop": 4, "between_forms": ["I", "G"], "atoms_that_move_A": [["F", 1.66]], "F_at_the_top": {"height_A": 2.63, "neighbours_A": {"Si": [1.91, 2.06, 2.2, 2.44], "Co": [2.3]}, "next_atom_beyond_those_A": 2.56, "Voronoi_volume_A3": 10.1}, "top_over_its_two_ends_eV": {"r²SCAN": [0.18, 0.53]}, "top_over_the_lowest_form_eV": {"r²SCAN": 2.93}}, {"hop": 5, "between_forms": ["G", "J"], "atoms_that_move_A": [["F", 1.84]], "F_at_the_top": {"height_A": 4.06, "neighbours_A": {"Si": [2.03, 2.14, 2.23, 2.43], "Co": [2.03]}, "next_atom_beyond_those_A": 2.56, "Voronoi_volume_A3": 10.3}, "top_over_its_two_ends_eV": {"r²SCAN": [0.78, 0.13]}, "top_over_the_lowest_form_eV": {"r²SCAN": 3.18}}, {"hop": 6, "between_forms": ["H", "J"], "atoms_that_move_A": [["F", 1.53]], "F_at_the_top": {"height_A": 3.92, "neighbours_A": {"Si": [1.8]}, "next_atom_beyond_those_A": 2.23, "Voronoi_volume_A3": 10.3}, "top_over_its_two_ends_eV": {"r²SCAN": [0.56, 0.14]}, "top_over_the_lowest_form_eV": {"r²SCAN": 3.19}}, {"hop": 7, "between_forms": ["F", "H"], "atoms_that_move_A": [["F", 2.48], ["Si", 0.97]], "F_at_the_top": {"height_A": 3.16, "neighbours_A": {"Si": [1.66], "Co": [1.9]}, "next_atom_beyond_those_A": 2.41, "Voronoi_volume_A3": 11.8}, "top_over_its_two_ends_eV": {"r²SCAN": [1.08, 0.66]}, "top_over_the_lowest_form_eV": {"r²SCAN": 3.3}}], "lowest_route_along_[1-10]": {"hops_in_a_repeat": 4, "repeat_A": {"[1-10]": 7.52, "[33-2]": 0.0}, "highest_hop": 3, "migration_barrier_eV": {"r²SCAN": 2.1, "PBEsol": 2.31, "RPBE": 2.01}}, "lowest_route_along_[33-2]": {"hops_in_a_repeat": 5, "repeat_A": {"[1-10]": 1.88, "[33-2]": 6.23}, "highest_hop": 7, "migration_barrier_eV": {"r²SCAN": 3.3, "PBEsol": 3.25, "RPBE": 2.9}}}], "result": {"in the perfect crystal": {"migration_barrier_eV": {"r²SCAN": 1.57, "PBEsol": 1.47, "RPBE": 1.36}}, "along [1-10]": {"migration_barrier_eV": {"r²SCAN": 2.1, "PBEsol": 2.31, "RPBE": 2.01}}, "along [33-2]": {"migration_barrier_eV": {"r²SCAN": 3.3, "PBEsol": 3.25, "RPBE": 2.9}}, "segregation_energy_eV_negative_if_bound": {"r²SCAN": -1.76, "PBEsol": -1.75, "RPBE": -1.55}, "easiest_top_over_the_lowest_state_in_the_perfect_crystal_eV": {"r²SCAN": 0.35, "PBEsol": 0.56, "RPBE": 0.45}, "easiest_direction_less_the_perfect_crystal_eV": {"r²SCAN": 0.53, "PBEsol": 0.84, "RPBE": 0.64}, "agreement": "The methods agree on the sign. In r²SCAN, PBEsol and RPBE the migration barrier is higher along the boundary. They span 0.31 eV, or 37% of the largest.", "with_the_segregation_energy_counted": {"about": "That difference plus the segregation energy is the change in the activation energy of the flux that this defect carries, while it's dilute and in equilibrium with the perfect crystal. A strongly bound one soon fills its sites, and then gains less. Another defect may carry more.", "easiest_direction_less_the_perfect_crystal_eV": {"r²SCAN": -1.23, "PBEsol": -0.9, "RPBE": -0.91}, "agreement": "The methods agree on the sign. In r²SCAN, PBEsol and RPBE that flux has a lower activation energy along the boundary. They span 0.33 eV, or 27% of the largest."}, "log10_rates": {"about": "The common logarithm of (kT/h) exp(−E/kT), per second, with that migration barrier as E. The prefactor is assumed, and entropies and correlation are left out, so it may be off by a few powers of ten. It's for a defect that is already there.", "at_100_C": {"easiest direction": {"r²SCAN": -15.5, "PBEsol": -18.3, "RPBE": -14.3, "spread": 4.0}, "perfect crystal": {"r²SCAN": -8.3, "PBEsol": -7.0, "RPBE": -5.5, "spread": 2.8}}, "at_400_C": {"easiest direction": {"r²SCAN": -2.6, "PBEsol": -4.1, "RPBE": -1.9, "spread": 2.2}, "perfect crystal": {"r²SCAN": 1.4, "PBEsol": 2.1, "RPBE": 3.0, "spread": 1.6}}}}, "structures": {"of": "F as an interstitial, at the boundary, relaxed in r²SCAN", "cell_A": [[9.3966, 6.233, 0.0], [-5.638, 6.233, 0.0], [0.0, 0.0, 24.167]], "boundary_at_z_A": 12.08, "symbols": "Si Si Si Si Si Si Si Si Co Si Si Co Co Si Si Si Si Si Si Si Si Co Si Si Co Co Co Co Si Si Si Si Co Co Si Si Si Si Co Co Si Si Si Si Co Co Si Si Si Si Co Co Si Si Si Si Co Co Si Si Co Si Si Co Co Si Si Si Si Si Si Co Co Si Si Si Si Co Co Si Si Si Si Co Co Si Si Si Si Co Co Si Si Si Si Co Co Si Si Si Si Co Co Co Co Si Si Si Si Co Co Si Si Si Si Co Co Si Si Si Si Co Co Si Si Si Si Co Co Si Si Si Si Co Co Si Si Co Si Si Co Co Si Si Si Si Si Si Co Co Si Si Si Si Co Co Si Si Si Si Co Co Si Si Si Si Co Co Si Si Si Si Co Co Si Si Si Si Co Co F", "lowest_form_A": [[5.77, 3.02, 0.04], [1.75, 3.0, 0.04], [3.74, 4.72, 1.1], [7.53, 4.78, 1.14], [3.75, 0.21, 1.38], [7.53, 0.15, 1.49], [1.9, 6.19, 22.57], [3.75, 0.09, 22.69], [7.51, 2.23, 22.85], [7.52, 4.69, 23.04], [3.75, 4.53, 23.04], [1.81, 0.6, 24.09], [5.7, 0.65, 24.14], [7.65, 9.26, 0.04], [3.63, 9.23, 0.04], [5.62, 10.95, 1.1], [9.41, 11.02, 1.14], [5.63, 6.44, 1.38], [9.41, 6.39, 1.49], [3.78, 12.42, 22.57], [5.63, 6.33, 22.69], [9.39, 8.46, 22.85], [9.4, 10.92, 23.04], [5.63, 10.76, 23.04], [3.69, 6.83, 24.09], [7.58, 6.89, 24.14], [5.64, 4.11, 2.03], [1.87, 4.04, 2.06], [5.63, 1.8, 2.3], [1.89, 1.76, 2.3], [3.77, 3.48, 3.28], [7.5, 3.48, 3.3], [3.76, 1.19, 3.48], [7.5, 1.19, 3.49], [1.87, 5.18, 4.07], [5.65, 5.2, 4.05], [1.88, 0.64, 4.76], [5.63, 0.63, 4.76], [3.78, 4.63, 5.25], [7.51, 4.63, 5.27], [3.75, 2.32, 5.57], [7.52, 2.32, 5.56], [1.97, 4.06, 6.42], [5.63, 4.06, 6.46], [1.83, 1.77, 6.81], [5.62, 1.77, 6.76], [3.73, 5.69, 7.29], [7.51, 5.71, 7.28], [7.52, 1.16, 7.96], [3.76, 1.16, 7.97], [5.6, 5.16, 8.54], [1.81, 5.1, 8.55], [1.98, 2.85, 8.82], [5.63, 2.87, 8.75], [7.43, 4.56, 9.68], [3.76, 4.56, 9.78], [7.56, 2.28, 9.98], [3.77, 2.23, 10.02], [7.51, -0.04, 10.58], [5.66, 6.14, 10.61], [0.0, 3.43, 7.66], [1.87, 1.47, 10.91], [5.67, 1.68, 10.95], [7.6, 5.62, 12.01], [3.85, 5.74, 12.05], [3.68, 3.25, 12.07], [7.59, 3.23, 12.11], [5.64, 1.6, 13.2], [1.87, 1.42, 13.17], [5.69, 6.08, 13.5], [1.86, 6.15, 13.54], [3.73, 2.19, 14.1], [7.53, 2.22, 14.14], [3.77, 4.5, 14.33], [7.52, 4.5, 14.37], [5.62, 2.78, 15.36], [1.88, 2.78, 15.34], [5.64, 5.05, 15.54], [1.88, 5.06, 15.54], [7.52, 1.07, 16.13], [3.76, 1.07, 16.12], [7.52, 5.61, 16.81], [3.76, 5.6, 16.82], [5.64, 1.63, 17.33], [1.88, 1.63, 17.32], [5.63, 3.94, 17.63], [1.88, 3.94, 17.62], [7.52, 2.2, 18.52], [3.76, 2.19, 18.52], [7.52, 4.51, 18.81], [3.76, 4.49, 18.84], [5.64, 0.52, 19.33], [1.87, 0.52, 19.32], [1.87, 5.06, 20.03], [5.64, 5.06, 20.04], [3.76, 1.06, 20.59], [7.52, 1.07, 20.59], [7.51, 3.39, 20.76], [3.76, 3.35, 20.82], [1.95, 1.62, 21.77], [5.56, 1.65, 21.78], [1.85, 3.91, 22.08], [5.66, 3.96, 22.09], [7.53, 10.35, 2.04], [3.75, 10.27, 2.06], [7.52, 8.03, 2.29], [3.76, 8.0, 2.3], [5.64, 9.72, 3.28], [9.38, 9.72, 3.3], [5.65, 7.44, 3.46], [9.4, 7.44, 3.47], [3.75, 11.42, 4.04], [7.52, 11.42, 4.08], [3.76, 6.87, 4.71], [7.51, 6.88, 4.76], [5.61, 10.86, 5.26], [9.4, 10.81, 5.35], [5.64, 8.54, 5.56], [9.4, 8.49, 5.49], [3.75, 10.25, 6.43], [7.43, 10.29, 6.41], [3.76, 7.93, 6.73], [7.57, 8.01, 6.8], [5.65, 11.94, 7.28], [9.41, 12.05, 7.26], [9.39, 7.28, 7.99], [5.63, 7.39, 7.96], [7.6, 11.34, 8.51], [3.77, 11.33, 8.52], [3.77, 9.03, 8.67], [7.41, 9.08, 8.8], [9.38, 10.86, 9.91], [5.73, 10.8, 9.7], [9.4, 8.54, 9.96], [5.59, 8.49, 10.01], [9.36, 6.23, 10.5], [7.53, 12.37, 10.61], [3.75, 10.17, 10.77], [3.75, 7.77, 10.94], [7.5, 7.87, 10.94], [9.35, 12.02, 12.06], [5.54, 11.77, 12.0], [5.53, 9.44, 12.12], [9.58, 9.48, 12.06], [7.54, 7.78, 13.17], [3.77, 7.76, 13.24], [7.5, 12.31, 13.49], [3.75, 12.33, 13.56], [5.65, 8.4, 14.13], [9.41, 8.45, 14.1], [5.65, 10.7, 14.36], [9.39, 10.75, 14.32], [7.53, 9.01, 15.35], [3.78, 9.01, 15.38], [7.52, 11.29, 15.53], [3.77, 11.29, 15.56], [9.4, 7.31, 16.11], [5.64, 7.3, 16.14], [9.39, 11.85, 16.79], [5.64, 11.84, 16.83], [7.52, 7.86, 17.33], [3.76, 7.86, 17.35], [7.51, 10.17, 17.62], [3.77, 10.16, 17.64], [9.4, 8.44, 18.51], [5.65, 8.43, 18.52], [9.4, 10.74, 18.8], [5.64, 10.73, 18.85], [7.53, 6.75, 19.32], [3.75, 6.75, 19.34], [3.76, 11.29, 20.04], [7.53, 11.29, 20.04], [5.64, 7.3, 20.59], [9.4, 7.31, 20.59], [9.39, 9.63, 20.75], [5.64, 9.59, 20.82], [3.83, 7.86, 21.76], [7.44, 7.88, 21.78], [3.73, 10.14, 22.08], [7.54, 10.2, 22.09], [1.89, 3.88, 12.06]], "top_of_the_easiest_route_A": [[5.77, 3.02, 0.04], [1.75, 3.0, 0.04], [3.74, 4.72, 1.1], [7.53, 4.78, 1.14], [3.75, 0.21, 1.38], [7.53, 0.15, 1.49], [1.9, 6.19, 22.57], [3.75, 0.09, 22.69], [7.51, 2.23, 22.85], [7.52, 4.69, 23.04], [3.75, 4.53, 23.04], [1.81, 0.6, 24.09], [5.7, 0.65, 24.14], [7.65, 9.26, 0.04], [3.63, 9.23, 0.04], [5.62, 10.95, 1.1], [9.41, 11.02, 1.14], [5.63, 6.44, 1.38], [9.41, 6.39, 1.49], [3.78, 12.42, 22.57], [5.63, 6.33, 22.69], [9.39, 8.46, 22.85], [9.4, 10.92, 23.04], [5.63, 10.76, 23.04], [3.69, 6.83, 24.09], [7.58, 6.89, 24.14], [5.64, 4.11, 2.03], [1.87, 4.05, 2.05], [5.63, 1.8, 2.28], [1.88, 1.77, 2.28], [3.77, 3.49, 3.26], [7.5, 3.49, 3.28], [3.76, 1.21, 3.44], [7.51, 1.22, 3.47], [1.87, 5.2, 4.04], [5.63, 5.21, 4.04], [1.88, 0.65, 4.71], [5.62, 0.66, 4.73], [3.75, 4.64, 5.23], [7.51, 4.64, 5.24], [3.75, 2.33, 5.53], [7.5, 2.34, 5.54], [1.87, 4.07, 6.4], [5.63, 4.07, 6.42], [1.87, 1.75, 6.71], [5.62, 1.78, 6.74], [3.74, 5.75, 7.22], [7.52, 5.75, 7.23], [7.51, 1.22, 7.93], [3.74, 1.21, 7.93], [5.62, 5.21, 8.46], [1.87, 5.2, 8.45], [1.86, 2.85, 8.64], [5.61, 2.92, 8.72], [7.42, 4.66, 9.66], [3.81, 4.62, 9.64], [7.52, 2.39, 9.97], [3.74, 2.28, 10.01], [7.52, 0.07, 10.47], [5.63, 6.21, 10.55], [1.75, 3.98, 10.6], [1.85, 1.55, 10.94], [5.68, 1.67, 10.92], [7.57, 5.67, 12.0], [3.75, 5.99, 11.92], [3.73, 2.69, 12.15], [7.61, 3.3, 12.12], [5.69, 1.5, 13.21], [1.87, 1.4, 13.23], [5.61, 6.07, 13.5], [1.9, 6.2, 13.62], [3.79, 1.99, 14.21], [7.52, 2.27, 14.14], [3.8, 4.25, 14.73], [7.51, 4.53, 14.38], [5.68, 2.71, 15.42], [1.87, 2.72, 15.38], [5.65, 5.03, 15.59], [1.91, 5.03, 15.57], [7.54, 1.06, 16.14], [3.78, 1.01, 16.25], [7.53, 5.61, 16.83], [3.78, 5.62, 16.9], [5.66, 1.6, 17.38], [1.88, 1.61, 17.37], [5.65, 3.91, 17.68], [1.89, 3.91, 17.66], [7.54, 2.19, 18.54], [3.77, 2.18, 18.55], [7.53, 4.5, 18.83], [3.77, 4.48, 18.87], [5.66, 0.5, 19.36], [1.88, 0.5, 19.35], [1.88, 5.05, 20.05], [5.65, 5.06, 20.05], [3.76, 1.06, 20.6], [7.53, 1.07, 20.6], [7.52, 3.38, 20.77], [3.77, 3.34, 20.84], [1.95, 1.62, 21.77], [5.56, 1.64, 21.79], [1.85, 3.91, 22.09], [5.66, 3.96, 22.1], [7.52, 10.34, 2.03], [3.75, 10.28, 2.05], [7.51, 8.03, 2.28], [3.76, 8.0, 2.28], [5.64, 9.72, 3.27], [9.38, 9.73, 3.28], [5.64, 7.45, 3.44], [9.39, 7.45, 3.47], [3.75, 11.43, 4.03], [7.51, 11.44, 4.04], [3.76, 6.89, 4.71], [7.5, 6.9, 4.73], [5.63, 10.87, 5.24], [9.38, 10.88, 5.24], [5.63, 8.56, 5.53], [9.38, 8.57, 5.53], [3.75, 10.3, 6.41], [7.5, 10.31, 6.42], [3.75, 8.0, 6.7], [7.51, 8.01, 6.74], [5.61, 11.98, 7.23], [9.39, 11.99, 7.22], [9.38, 7.43, 7.92], [5.62, 7.44, 7.93], [7.5, 11.44, 8.47], [3.74, 11.42, 8.5], [3.75, 9.12, 8.64], [7.5, 9.14, 8.71], [9.3, 10.85, 9.6], [5.7, 10.86, 9.66], [9.38, 8.53, 9.97], [5.61, 8.58, 9.96], [9.34, 6.3, 10.49], [7.51, 12.37, 10.58], [3.75, 10.26, 10.76], [3.75, 7.9, 10.88], [7.48, 7.97, 10.95], [9.44, 11.9, 12.0], [5.56, 11.81, 12.03], [5.53, 9.47, 12.11], [9.41, 9.49, 12.08], [7.52, 7.76, 13.19], [3.76, 7.81, 13.22], [7.54, 12.18, 13.42], [3.74, 12.32, 13.55], [5.64, 8.41, 14.14], [9.42, 8.43, 14.12], [5.64, 10.69, 14.38], [9.43, 10.7, 14.36], [7.53, 8.99, 15.37], [3.78, 9.01, 15.4], [7.54, 11.27, 15.54], [3.77, 11.29, 15.57], [9.4, 7.3, 16.14], [5.64, 7.28, 16.14], [9.42, 11.82, 16.82], [5.65, 11.82, 16.84], [7.52, 7.85, 17.34], [3.77, 7.86, 17.36], [7.52, 10.16, 17.64], [3.77, 10.16, 17.65], [9.4, 8.42, 18.53], [5.65, 8.42, 18.54], [9.4, 10.73, 18.82], [5.65, 10.72, 18.86], [7.53, 6.75, 19.34], [3.76, 6.74, 19.35], [3.76, 11.29, 20.05], [7.53, 11.28, 20.05], [5.65, 7.29, 20.6], [9.4, 7.3, 20.6], [9.39, 9.62, 20.77], [5.65, 9.58, 20.83], [3.84, 7.86, 21.78], [7.44, 7.88, 21.79], [3.73, 10.14, 22.09], [7.54, 10.19, 22.1], [2.93, 4.15, 12.41]]}, "notes_on_the_results": {"doubts": ["For F as an interstitial, at the boundary: its lowest form also has Co of the clean cell over 0.7 Å from any site, as when the guest pushes an atom aside or takes its place. The relaxed hops of its routes don't pass that form, so its barriers assume equilibrium between the forms, and leaving it may take more.", "For F as an interstitial, at the boundary: the final single point at its highest point along [1-10] is magnetic, which lowers it by 0.10 eV in r²SCAN, and it wasn't relaxed in that state.", "For F as an interstitial, in the perfect crystal: its lowest form also has Co of the clean cell over 0.7 Å from any site, as when the guest pushes an atom aside or takes its place. Its routes don't pass that form, so its barriers assume equilibrium between the forms, and leaving it may take more."]}, "run_times": ["search for forms and paths on the learned potential PET-MAD, 3 runs (97 to 181 atoms): 3 to 13,164 s each on 16 vCPUs (AMD EPYC).", "r²SCAN relaxations of forms, paths and saddles in the DFT code, 31 runs (97 to 181 atoms): 149 to 2,340 s each on 8 vCPUs (AMD EPYC, AMD EPYC 9755, Intel Xeon, Intel Xeon 6975P-C).", "search for forms and paths on the learned potential PET-MAD, 11 runs (97 to 181 atoms): 3 to 902 s each on 8 vCPUs (AMD EPYC, Intel Xeon).", "r²SCAN single point, with a search for lower electronic states, in the DFT code, 20 runs (180 to 325 atoms): 61 to 136 s each on one H100.", "PBEsol stresses of the perfect crystal, for its lattice, in the DFT code (3 atoms): 6 s on 16 vCPUs (AMD EPYC).", "PBEsol single point, with a search for lower electronic states, in the DFT code, 3 runs (181 atoms): 28 to 36 s each on one H100.", "RPBE stresses of the perfect crystal, for its lattice, in the DFT code (3 atoms): 6 s on 16 vCPUs (AMD EPYC).", "RPBE single point, with a search for lower electronic states, in the DFT code, 3 runs (181 atoms): 34 to 51 s each on one H100.", "PBEsol single point, with a search for lower electronic states, in the DFT code (180 atoms): 24 s on one H200.", "RPBE single point, with a search for lower electronic states, in the DFT code (180 atoms): 25 s on one H200.", "r²SCAN single point, with a search for lower electronic states, in the DFT code, 6 runs (96 to 97 atoms): 453 to 739 s each on 8 vCPUs (AMD EPYC, AMD EPYC 9755, Intel Xeon).", "PBEsol single point, with a search for lower electronic states, in the DFT code, 3 runs (96 to 97 atoms): 192 to 308 s each on 8 vCPUs (AMD EPYC).", "RPBE single point, with a search for lower electronic states, in the DFT code, 3 runs (96 to 97 atoms): 239 to 397 s each on 8 vCPUs (AMD EPYC, AMD EPYC 9755).", "r²SCAN relaxation (97 atoms): 46 s on 8 vCPUs (AMD EPYC).", "r²SCAN relaxation (325 atoms): 18 s on one H100."]}